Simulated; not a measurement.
{"material": "I4₁/a SrWO₄(112) on I-42d CuAlSe₂(101)", "family": "junctions of semiconductors and insulators", "design": {"substrate": "CuAlSe2", "film": "SrWO4", "fit": 1}, "method": "One abrupt interface between two stoichiometric slabs in vacuum, at 0 K, with the film strained to the substrate. Indices are on the axes of each space group's standard setting. Each crystal was relaxed beforehand in r²SCAN+rVV10 in VASP. The learned potential PET-MAD ranked its faces and endings, and with D3 chose the arrangement, and but for magnetic metals and some other magnets set the film's thinning and inner displacements and each slab's far face, which DFT holds as they are. r²SCAN+rVV10 in our DFT code (PAW, 480 eV, dipole correction) relaxed up to 6 Å on each side of the interface, and the same atoms of each slab alone, for up to three pairs of endings. The values are those of the pair with the highest work of separation less the cost of its two cuts, which is the potential's less what the bare slabs gain in DFT. Band edges are those of the unstrained bulk crystals in HSE06, plus any spin–orbit shift from r²SCAN in VASP, lined up by the atoms' potentials in each slab's middle, and followed to the interface along any field there.", "check_against_measurements": {"summary": "The valence offsets were compared with published measurements on 103 pairs, whatever face was measured, and the conduction offsets on 40, many of them derived from measured gaps. They were 0.91 and 0.93 eV off (root mean square). Half of the valence offsets were within 0.38 eV, but 19 missed by over 1 eV, and the worst by 3.9 eV. Sorted afterwards, those with a face that is said to be made neutral by a partly filled plane, or with a warning of a field, did no better than predicting no change, and those with a gap of over 6 eV were about 1.2 eV off. The work and the dipole are unchecked. About a fifth of the library was added after this comparison: most of its magnets, ordered alloys and semimetals, every crystal of over 24 atoms, and those with Pr, Nd or a noble gas.", "properties": {"valence offset": {"bar": "missed, with a mean error in a change of 0.92 eV, against a bar of 0.35 and 1.76 for predicting no change", "least_change_taken_as_resolved": "0.95 eV"}, "conduction offset": {"bar": "missed, with a mean error in a change of 0.70 eV, against a bar of 0.35 and 1.42 for predicting no change", "least_change_taken_as_resolved": "0.95 eV"}}}, "known_limit": "Our DFT code often warns that a k-mesh, which is shifted off Γ, lacks the crystal's symmetry. For 107 bulk crystals with that warning, the HSE06 gaps were within 0.1 eV of VASP's. Its effect on the slabs is untested.", "warnings": ["Nothing tests how far the two crystals would react in time, or whether this interface could be grown. Other faces, endings or oxygen contents can give very different values."], "caution": "Some of these results are doubtful; see the notes after them.", "substrate": {"formula": "CuAlSe2", "space_group": "I-42d", "lattice_lengths_A": [5.575, 5.575, 11.013], "face": "(101)", "cells_in_the_ending": 1, "outer_planes_before_relaxing": "Se, Al at 0.6 Å, Se at 1.2 Å, Al at 1.9 Å", "on_the_relaxed_bare_face": "each element's outermost atom lies at a depth of 0.0 Å for Se, 1.3 Å for Al and 3.0 Å for Cu", "hse06_gap_eV": 2.31, "r2scan_rvv10_gap_without_spin_orbit_coupling_eV": 1.52, "spin_orbit_coupling_included": true, "bare_ionisation_energy_eV": 6.06, "bare_electron_affinity_eV": 3.75}, "film": {"formula": "SrWO4", "space_group": "I4_1/a", "lattice_lengths_A": [5.406, 5.406, 11.843], "face": "(112)", "cells_in_the_ending": 1, "outer_planes_before_relaxing": "O, O₂ at 1.0 Å, Sr₂W₂O at 1.7 Å, O at 2.0 Å (the cut goes through a plane of O₂, and leaves it partly filled, with O)", "on_the_relaxed_bare_face": "each element's outermost atom lies at a depth of 0.0 Å for O, 1.7 Å for W and 1.8 Å for Sr", "note": "The lattice lengths are the unstrained crystal's, and the bare levels the strained film's.", "hse06_gap_eV": 5.95, "r2scan_rvv10_gap_without_spin_orbit_coupling_eV": 4.91, "spin_orbit_coupling_included": true, "bare_ionisation_energy_eV": 8.43, "bare_electron_affinity_eV": 2.48}, "fit": "2 cells of SrWO₄(112) on 3 of CuAlSe₂(101), with [11-1] along [11-1], in 103.2 Å² and 264 atoms; the film is strained by −0.3% and −4.0% in the plane and +2.2% along its normal", "values": {"valence_offset_eV": -3.44, "conduction_offset_eV": 0.2, "work_of_separation_J_per_m2": 0.74, "shortest_distance_across_A": 1.78, "interface_dipole_eV": -1.07, "alignment": "straddling (type I), with the lower conduction edge in CuAlSe₂ and the higher valence edge in CuAlSe₂"}, "standard_errors": {}, "definitions": {"valence_offset_eV": "The film's valence edge less the substrate's.", "conduction_offset_eV": "The film's conduction edge less the substrate's.", "work_of_separation_J_per_m2": "The energy to part the interface into two relaxed slabs, with the film still strained.", "shortest_distance_across_A": "The shortest distance between an atom of the substrate and one of the film.", "interface_dipole_eV": "How far joining raises the film's levels against the substrate's, from where a common vacuum level puts them."}, "search": ["the learned potential PET-MAD, with D3's dispersion, relaxed 32 placings of 2 pairs of endings, and has a work of separation of 0.76 J/m² for this one", "CuAlSe₂ ends, before relaxing and in one cell of its face, in Se, Al at 0.6 Å, Se at 1.2 Å, Al at 1.9 Å", "SrWO₄ ends, before relaxing and in one cell of its face, in O, O₂ at 1.0 Å, Sr₂W₂O at 1.7 Å, O at 2.0 Å (the cut goes through a plane of O₂, and leaves it partly filled, with O)"], "other_endings": ["in the same DFT with CuAlSe₂ ending in Cu, Se at 0.6 Å, Cu at 1.2 Å, Se at 1.9 Å, which ranks 0.31 J/m² behind: valence offset −3.06 eV, conduction offset +0.58 eV, dipole −0.49 eV and work of separation 0.44 J/m², with a bare ionisation energy of 5.85 eV for CuAlSe₂ and O–Cu nearest across (its joined cell's furthest atom, of Cu, moved 1.40 Å; less sure, for a rearranged joined cell)"], "bonding": "shortest distance across 1.78 Å (O–Al, the film's atom first); contacts within 1.17 times their covalent radii and 0.7 Å of both atoms' shortest: O–Al 2.9 per nm² at 1.78–1.88 Å, W–Se 1.0 per nm² at 2.92 Å, Sr–Se 3.9 per nm² at 2.94–3.45 Å", "structure": {"cell_A": [[-2.788, 6.172, 0.0], [-13.938, -6.172, 0.0], [0.0, 0.0, 57.6]], "symbols": "Cu Se Cu Se Al Se Al Se Cu Se Cu Se Al Se Al Se Cu Se Cu Se Al Se Al Se Cu Se Cu Se Al Se Al Se Cu Se Cu Se Al Se Al Se Cu Se Cu Se Al Se Al Se Cu Se Cu Se Al Se Al Se Cu Se Cu Se Al Se Al Se Cu Se Cu Se Al Se Al Se Cu Se Cu Se Al Se Al Se Cu Se Cu Se Al Se Al Se Cu Se Cu Se Al Se Al Se Cu Se Cu Se Al Se Al Se Cu Se Cu Se Al Se Al Se Cu Se Cu Se Al Se Al Se O O O O Sr Sr W W O O O O O O O O Sr Sr W W O O O O O O O O Sr Sr W W O O O O O O O O Sr Sr W W O O O O O O O O Sr Sr W W O O O O O O O O Sr Sr W W O O O O O O O O Sr Sr W W O O O O O O O O Sr Sr W W O O O O O O O O Sr Sr W W O O O O O O O O Sr Sr W W O O O O O O O O Sr Sr W W O O O O O O O O Sr Sr W W O O O O", "substrate_atoms": 120, "positions_from_the_learned_potential_A": [[-5.69, 0.36, 7.39], [-7.35, 1.66, 6.6], [-5.92, 2.91, 7.94], [-4.05, -0.96, 8.23], [-8.26, 1.02, 8.68], [-9.69, 2.84, 9.44], [-5.57, -1.41, 10.03], [-6.97, 0.42, 10.65], [-5.58, 2.28, 11.27], [-6.98, 4.13, 11.9], [-2.79, -0.19, 12.52], [-9.76, 1.68, 13.15], [-8.36, 3.53, 13.76], [-4.17, 5.39, 14.38], [-5.58, 1.07, 15.01], [-6.97, 2.93, 15.62], [-5.58, 4.79, 16.25], [-9.77, 0.47, 16.87], [-8.36, 2.33, 17.49], [-4.18, 4.2, 18.13], [-5.58, -0.12, 18.74], [-6.96, 1.73, 19.36], [-5.58, 3.59, 19.98], [-4.18, -0.73, 20.59], [-8.36, 1.14, 21.22], [-9.77, 2.99, 21.85], [-5.58, -1.32, 22.47], [-6.97, 0.54, 23.1], [-5.58, 2.39, 23.71], [-6.96, 4.25, 24.33], [-2.79, -0.06, 24.96], [-9.74, 1.79, 25.52], [-8.37, 3.66, 26.21], [-1.4, -0.59, 26.82], [-5.41, 1.2, 27.57], [-6.95, 3.02, 28.02], [-2.87, -1.24, 28.62], [-9.84, 0.6, 29.22], [-8.52, 2.47, 29.75], [-4.21, 4.33, 30.33], [-14.05, -5.81, 7.39], [-1.77, 1.66, 6.6], [-14.28, -3.26, 7.94], [-15.2, -0.96, 8.23], [-2.69, 1.02, 8.68], [-4.12, 2.84, 9.44], [-2.78, 4.76, 10.03], [-1.4, 0.42, 10.65], [-13.94, -3.9, 11.27], [-15.34, -2.04, 11.9], [-13.94, -0.19, 12.52], [-4.18, 1.68, 13.15], [-2.79, 3.53, 13.76], [-12.53, -0.78, 14.38], [-13.94, -5.1, 15.01], [-1.39, 2.93, 15.62], [-13.94, -1.38, 16.25], [-4.19, 0.47, 16.87], [-2.79, 2.33, 17.49], [-12.54, -1.98, 18.13], [-2.79, 6.05, 18.74], [-1.38, 1.73, 19.36], [-13.94, -2.58, 19.98], [-15.33, -0.73, 20.59], [-2.79, 1.14, 21.22], [-4.19, 2.99, 21.85], [-2.79, 4.85, 22.47], [-1.39, 0.54, 23.1], [-13.94, -3.78, 23.71], [-15.32, -1.92, 24.33], [-13.94, -0.06, 24.96], [-4.15, 1.82, 25.58], [-2.75, 3.69, 26.29], [-12.8, -0.71, 26.95], [-13.89, -4.88, 27.47], [-15.33, -3.09, 28.21], [-14.28, -1.25, 29.4], [-4.17, 0.57, 29.54], [-2.79, 2.48, 30.07], [-12.12, -1.7, 30.36], [-11.27, 0.36, 7.39], [-12.92, 1.66, 6.6], [-8.7, -3.26, 7.94], [-9.63, -0.96, 8.23], [-13.84, 1.02, 8.68], [-12.48, -3.33, 9.44], [-11.14, -1.41, 10.03], [-12.55, 0.42, 10.65], [-11.15, 2.28, 11.27], [-9.77, -2.04, 11.9], [-8.36, -0.19, 12.52], [-12.54, -4.49, 13.15], [-11.15, -2.64, 13.76], [-6.96, -0.78, 14.38], [-11.15, 1.07, 15.01], [-9.76, -3.25, 15.62], [-8.36, -1.38, 16.25], [-15.34, 0.47, 16.87], [-11.15, -3.84, 17.49], [-6.97, -1.98, 18.13], [-11.15, -0.12, 18.74], [-12.53, 1.73, 19.36], [-8.36, -2.58, 19.98], [-9.76, -0.73, 20.59], [-13.94, 1.14, 21.22], [-12.56, -3.18, 21.85], [-11.15, -1.32, 22.47], [-12.54, 0.54, 23.1], [-11.15, 2.39, 23.71], [-9.75, -1.92, 24.33], [-8.36, -0.06, 24.96], [-12.54, -4.37, 25.53], [-11.26, -2.41, 26.33], [-6.89, -0.57, 26.74], [-11.14, 0.91, 27.24], [-9.48, -3.13, 27.78], [-8.38, -1.12, 28.53], [-12.53, -5.27, 29.41], [-11.57, -3.28, 28.73], [-6.99, -1.77, 30.27], [-6.15, 3.03, 51.0], [-4.68, 0.41, 50.09], [-9.08, -3.95, 49.87], [-9.08, -1.16, 49.7], [-9.82, 1.12, 49.17], [-6.56, -1.0, 49.22], [-6.26, 2.74, 49.31], [-10.07, -2.61, 49.28], [-7.31, 1.28, 49.12], [-7.27, 4.03, 48.58], [-4.64, 2.7, 48.47], [-7.38, -2.94, 47.79], [-3.33, 0.32, 47.5], [-9.02, 0.7, 46.83], [-6.46, -0.58, 46.7], [-6.52, 2.19, 46.27], [-4.24, -1.57, 46.04], [-10.93, -0.83, 46.01], [-7.72, -3.09, 46.04], [-7.46, 0.71, 45.97], [-11.46, 1.6, 45.78], [-8.68, -1.76, 45.33], [-8.96, 3.06, 45.16], [-4.79, 0.4, 44.52], [-7.71, 0.56, 44.21], [-6.31, 4.06, 43.59], [-10.78, -0.32, 43.42], [-10.77, 2.47, 42.98], [-8.57, -1.31, 42.73], [-8.23, 2.54, 42.72], [-5.06, 0.23, 42.76], [-11.73, 1.0, 42.7], [-6.02, -1.25, 42.48], [-6.01, 1.54, 42.03], [-3.51, 0.25, 41.87], [-9.09, 0.67, 41.24], [-5.04, 3.91, 40.93], [-7.83, -1.84, 40.3], [-8.12, 3.04, 40.13], [-5.32, -0.34, 39.7], [-5.9, 2.05, 39.45], [-9.74, -3.36, 39.44], [-9.37, 0.5, 39.48], [-6.28, -1.81, 39.41], [-10.33, -0.98, 39.19], [-10.31, 1.82, 38.75], [-7.82, 0.52, 38.59], [-6.43, 4.03, 37.96], [-6.56, -1.99, 37.65], [-5.16, 1.54, 36.99], [-9.71, -2.99, 36.82], [-9.66, -0.14, 36.41], [-10.21, 2.28, 36.24], [-7.1, -0.0, 36.16], [-6.67, 3.92, 36.2], [-10.58, -1.62, 36.07], [-7.63, 2.45, 35.84], [-4.82, -0.9, 35.52], [-5.04, 3.92, 35.46], [-8.26, -1.94, 34.79], [-3.79, 1.4, 34.36], [-9.4, 1.61, 33.93], [-6.74, 0.78, 33.61], [-6.73, 3.48, 33.4], [-4.72, -0.44, 32.85], [-11.18, 0.28, 32.87], [-8.16, -2.11, 33.01], [-7.85, 2.09, 33.13], [-9.15, -3.55, 32.57], [-8.97, -0.68, 32.4], [-6.34, -2.24, 32.93], [-7.89, 1.98, 31.33], [-13.12, -0.05, 51.0], [-11.65, -2.67, 50.09], [-2.11, -0.86, 49.87], [-2.11, 1.93, 49.7], [-2.85, 4.21, 49.17], [-13.53, -4.08, 49.22], [-13.23, -0.35, 49.31], [-3.1, 0.47, 49.28], [-14.28, -1.81, 49.12], [-14.24, 0.95, 48.58], [-11.61, -0.38, 48.47], [-0.41, 0.15, 47.79], [-10.3, -2.77, 47.5], [-2.05, 3.79, 46.83], [-13.43, -3.66, 46.7], [-13.49, -0.9, 46.27], [-11.21, -4.66, 46.04], [-3.96, 2.26, 46.01], [-0.75, -0.01, 46.04], [-14.43, -2.38, 45.97], [-4.49, 4.69, 45.78], [-1.71, 1.32, 45.33], [-15.93, -0.03, 45.16], [-11.76, -2.69, 44.52], [-14.68, -2.53, 44.21], [-13.28, 0.97, 43.59], [-3.82, 2.77, 43.42], [-3.8, 5.56, 42.98], [-1.6, 1.77, 42.73], [-15.2, -0.55, 42.72], [-12.03, -2.86, 42.76], [-4.76, 4.09, 42.7], [-12.99, -4.33, 42.48], [-12.98, -1.54, 42.03], [-10.48, -2.84, 41.87], [-2.12, 3.76, 41.24], [-12.01, 0.83, 40.93], [-0.86, 1.24, 40.3], [-15.09, -0.05, 40.13], [-12.29, -3.43, 39.7], [-12.87, -1.04, 39.45], [-2.77, -0.28, 39.44], [-2.4, 3.59, 39.48], [-13.25, -4.9, 39.41], [-3.36, 2.11, 39.19], [-3.34, 4.9, 38.75], [-14.78, -2.57, 38.59], [-13.4, 0.94, 37.96], [-13.53, -5.07, 37.65], [-12.11, -1.55, 36.98], [-2.61, 0.22, 36.87], [-2.65, 2.99, 36.45], [-3.16, 5.43, 36.22], [-14.02, -3.06, 36.21], [-13.63, 0.82, 36.19], [-3.59, 1.52, 36.15], [-14.54, -0.68, 35.86], [-11.89, -4.12, 35.41], [-12.11, 0.82, 35.27], [-0.99, 1.32, 34.71], [-11.03, -1.75, 34.32], [-2.39, 4.73, 33.79], [-13.96, -2.75, 33.31], [-13.77, 0.07, 33.01], [-11.68, -3.71, 32.88], [-4.35, 3.43, 33.13], [-1.25, 1.13, 32.96], [-14.87, -1.3, 32.78], [-2.18, -0.36, 32.89], [-2.26, 2.21, 31.79], [-13.6, -5.39, 32.31], [-15.12, -1.55, 31.02]], "relaxed_positions_A": [[-5.69, 0.36, 7.39], [-7.35, 1.66, 6.6], [-5.92, 2.91, 7.94], [-4.05, -0.96, 8.23], [-8.26, 1.02, 8.68], [-9.69, 2.84, 9.44], [-5.57, -1.41, 10.03], [-6.97, 0.42, 10.65], [-5.58, 2.28, 11.27], [-6.98, 4.13, 11.9], [-2.79, -0.19, 12.52], [-9.76, 1.68, 13.15], [-8.36, 3.53, 13.76], [-4.17, 5.39, 14.38], [-5.58, 1.07, 15.01], [-6.97, 2.93, 15.62], [-5.58, 4.79, 16.25], [-9.77, 0.47, 16.87], [-8.36, 2.33, 17.49], [-4.18, 4.2, 18.13], [-5.58, -0.12, 18.74], [-6.96, 1.73, 19.36], [-5.58, 3.59, 19.98], [-4.18, -0.73, 20.59], [-8.36, 1.14, 21.22], [-9.77, 2.99, 21.85], [-5.58, -1.32, 22.47], [-6.97, 0.54, 23.1], [-5.58, 2.39, 23.71], [-6.96, 4.25, 24.33], [-2.79, -0.06, 24.96], [-9.75, 1.78, 25.54], [-8.4, 3.66, 26.18], [-1.4, -0.58, 26.83], [-5.45, 1.2, 27.56], [-6.97, 3.03, 28.01], [-2.88, -1.23, 28.62], [-9.85, 0.6, 29.29], [-8.51, 2.48, 29.75], [-4.22, 4.33, 30.33], [-14.05, -5.81, 7.39], [-1.77, 1.66, 6.6], [-14.28, -3.26, 7.94], [-15.2, -0.96, 8.23], [-2.69, 1.02, 8.68], [-4.12, 2.84, 9.44], [-2.78, 4.76, 10.03], [-1.4, 0.42, 10.65], [-13.94, -3.9, 11.27], [-15.34, -2.04, 11.9], [-13.94, -0.19, 12.52], [-4.18, 1.68, 13.15], [-2.79, 3.53, 13.76], [-12.53, -0.78, 14.38], [-13.94, -5.1, 15.01], [-1.39, 2.93, 15.62], [-13.94, -1.38, 16.25], [-4.19, 0.47, 16.87], [-2.79, 2.33, 17.49], [-12.54, -1.98, 18.13], [-2.79, 6.05, 18.74], [-1.38, 1.73, 19.36], [-13.94, -2.58, 19.98], [-15.33, -0.73, 20.59], [-2.79, 1.14, 21.22], [-4.19, 2.99, 21.85], [-2.79, 4.85, 22.47], [-1.39, 0.54, 23.1], [-13.94, -3.78, 23.71], [-15.32, -1.92, 24.33], [-13.94, -0.06, 24.96], [-4.16, 1.81, 25.59], [-2.77, 3.7, 26.25], [-12.8, -0.73, 26.97], [-13.9, -4.85, 27.47], [-15.34, -3.07, 28.2], [-14.29, -1.22, 29.35], [-4.18, 0.57, 29.54], [-2.8, 2.47, 30.05], [-12.15, -1.71, 30.36], [-11.27, 0.36, 7.39], [-12.92, 1.66, 6.6], [-8.7, -3.26, 7.94], [-9.63, -0.96, 8.23], [-13.84, 1.02, 8.68], [-12.48, -3.33, 9.44], [-11.14, -1.41, 10.03], [-12.55, 0.42, 10.65], [-11.15, 2.28, 11.27], [-9.77, -2.04, 11.9], [-8.36, -0.19, 12.52], [-12.54, -4.49, 13.15], [-11.15, -2.64, 13.76], [-6.96, -0.78, 14.38], [-11.15, 1.07, 15.01], [-9.76, -3.25, 15.62], [-8.36, -1.38, 16.25], [-15.34, 0.47, 16.87], [-11.15, -3.84, 17.49], [-6.97, -1.98, 18.13], [-11.15, -0.12, 18.74], [-12.53, 1.73, 19.36], [-8.36, -2.58, 19.98], [-9.76, -0.73, 20.59], [-13.94, 1.14, 21.22], [-12.56, -3.18, 21.85], [-11.15, -1.32, 22.47], [-12.54, 0.54, 23.1], [-11.15, 2.39, 23.71], [-9.75, -1.92, 24.33], [-8.36, -0.06, 24.96], [-12.53, -4.36, 25.55], [-11.2, -2.4, 26.31], [-6.92, -0.58, 26.77], [-11.14, 0.91, 27.3], [-9.49, -3.15, 27.84], [-8.41, -1.13, 28.55], [-12.55, -5.25, 29.43], [-11.66, -3.24, 28.65], [-6.99, -1.77, 30.31], [-6.15, 3.02, 50.95], [-4.67, 0.4, 50.04], [-9.08, -3.96, 49.82], [-9.07, -1.17, 49.65], [-9.81, 1.11, 49.11], [-6.56, -1.01, 49.17], [-6.25, 2.73, 49.26], [-10.06, -2.62, 49.23], [-7.3, 1.27, 49.07], [-7.26, 4.02, 48.53], [-4.64, 2.69, 48.42], [-7.37, -2.95, 47.74], [-3.32, 0.31, 47.45], [-9.02, 0.69, 46.78], [-6.45, -0.59, 46.65], [-6.51, 2.17, 46.22], [-4.24, -1.58, 45.99], [-10.92, -0.84, 45.96], [-7.72, -3.1, 45.99], [-7.45, 0.7, 45.92], [-11.45, 1.59, 45.73], [-8.67, -1.78, 45.28], [-8.96, 3.05, 45.11], [-4.78, 0.39, 44.47], [-7.7, 0.54, 44.16], [-6.3, 4.05, 43.53], [-10.78, -0.33, 43.37], [-10.77, 2.46, 42.93], [-8.56, -1.32, 42.68], [-8.22, 2.53, 42.67], [-5.06, 0.22, 42.71], [-11.73, 0.99, 42.64], [-6.02, -1.26, 42.43], [-6.0, 1.53, 41.98], [-3.51, 0.24, 41.82], [-9.09, 0.66, 41.19], [-5.04, 3.9, 40.88], [-7.82, -1.85, 40.25], [-8.11, 3.03, 40.08], [-5.31, -0.35, 39.65], [-5.9, 2.04, 39.4], [-9.74, -3.37, 39.39], [-9.36, 0.49, 39.42], [-6.27, -1.82, 39.36], [-10.32, -0.99, 39.14], [-10.31, 1.81, 38.7], [-7.81, 0.51, 38.54], [-6.42, 4.02, 37.91], [-6.55, -2.0, 37.6], [-5.16, 1.53, 36.96], [-9.71, -3.01, 36.77], [-9.65, -0.16, 36.38], [-10.21, 2.27, 36.17], [-7.1, -0.02, 36.09], [-6.65, 3.9, 36.14], [-10.57, -1.63, 36.01], [-7.63, 2.43, 35.81], [-4.79, -0.88, 35.51], [-5.0, 3.89, 35.45], [-8.28, -1.95, 34.76], [-3.78, 1.4, 34.34], [-9.41, 1.58, 33.89], [-6.73, 0.79, 33.59], [-6.72, 3.5, 33.48], [-4.7, -0.44, 32.8], [-11.19, 0.26, 32.78], [-8.15, -2.12, 32.96], [-7.85, 2.12, 33.15], [-9.14, -3.55, 32.53], [-8.96, -0.69, 32.37], [-6.31, -2.24, 32.99], [-7.84, 2.03, 31.34], [-13.12, -0.06, 50.95], [-11.64, -2.68, 50.04], [-2.11, -0.87, 49.82], [-2.1, 1.92, 49.65], [-2.84, 4.2, 49.11], [-13.53, -4.09, 49.17], [-13.22, -0.36, 49.26], [-3.1, 0.46, 49.23], [-14.27, -1.82, 49.07], [-14.23, 0.94, 48.53], [-11.61, -0.39, 48.42], [-0.4, 0.14, 47.74], [-10.29, -2.78, 47.45], [-2.05, 3.78, 46.78], [-13.42, -3.67, 46.65], [-13.48, -0.91, 46.22], [-11.21, -4.67, 45.99], [-3.96, 2.24, 45.96], [-0.75, -0.02, 45.99], [-14.42, -2.39, 45.92], [-4.48, 4.67, 45.73], [-1.7, 1.31, 45.28], [-15.93, -0.04, 45.11], [-11.75, -2.7, 44.47], [-14.67, -2.54, 44.16], [-13.27, 0.96, 43.53], [-3.81, 2.76, 43.37], [-3.8, 5.55, 42.93], [-1.59, 1.76, 42.68], [-15.19, -0.56, 42.67], [-12.02, -2.87, 42.71], [-4.76, 4.07, 42.64], [-12.98, -4.35, 42.43], [-12.97, -1.55, 41.98], [-10.47, -2.85, 41.82], [-2.12, 3.75, 41.19], [-12.01, 0.82, 40.88], [-0.85, 1.23, 40.25], [-15.08, -0.06, 40.08], [-12.28, -3.44, 39.65], [-12.87, -1.05, 39.4], [-2.77, -0.29, 39.39], [-2.39, 3.58, 39.42], [-13.24, -4.91, 39.36], [-3.35, 2.1, 39.14], [-3.34, 4.89, 38.7], [-14.78, -2.58, 38.54], [-13.39, 0.93, 37.91], [-13.52, -5.08, 37.6], [-12.1, -1.56, 36.93], [-2.6, 0.22, 36.85], [-2.64, 2.99, 36.45], [-3.16, 5.43, 36.15], [-14.01, -3.06, 36.14], [-13.62, 0.82, 36.13], [-3.58, 1.52, 36.13], [-14.54, -0.68, 35.83], [-11.88, -4.11, 35.37], [-12.09, 0.79, 35.23], [-1.01, 1.33, 34.72], [-11.02, -1.75, 34.27], [-2.38, 4.69, 33.77], [-13.96, -2.79, 33.27], [-13.77, 0.05, 33.0], [-11.68, -3.74, 32.8], [-4.35, 3.41, 33.11], [-1.24, 1.13, 32.96], [-14.86, -1.33, 32.75], [-2.16, -0.36, 32.9], [-2.26, 2.2, 31.79], [-13.59, -5.42, 32.32], [-15.13, -1.55, 30.99]], "largest_force_eV_per_A": 0.066}, "notes_on_the_results": {"warnings": ["SrWO₄'s bare levels, and so the dipole, are those of its partly filled plane, and may be far from a real surface's. So may the line-up, where the crystals hardly bond.", "The joined cell has rearranged, moving an atom of Al in CuAlSe₂ by 1.5 Å, and another search could end elsewhere."]}, "run_times": ["structure search with the learned potential PET-MAD and D3 (264 atoms): 987 s on 16 vCPUs (AMD EPYC).", "r²SCAN+rVV10 potentials and edges of a bulk crystal in our DFT code, 2 runs (8 to 12 atoms): 6 to 7 s each on 16 vCPUs (AMD EPYC).", "HSE06 band edges of a bulk crystal in our DFT code, 2 runs (8 to 12 atoms): 10 to 15 s each on 16 vCPUs (AMD EPYC, Intel Xeon).", "r²SCAN+rVV10 relaxation of a slab in our DFT code, 2 runs (264 atoms): 1,561 to 2,579 s each on 60 vCPUs (Intel Xeon).", "r²SCAN+rVV10 single point of a slab in our DFT code, 2 runs (264 atoms): 543 to 559 s each on 60 vCPUs (Intel Xeon).", "r²SCAN+rVV10 relaxation of a slab in our DFT code, 3 runs (120 to 144 atoms): 317 to 735 s each on 16 vCPUs (AMD EPYC, Intel Xeon).", "r²SCAN+rVV10 single point of a slab in our DFT code, 3 runs (120 to 144 atoms): 130 to 311 s each on 16 vCPUs (AMD EPYC, Intel Xeon)."]}